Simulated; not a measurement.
{"material": "P6₃/mmc Zr(10-11) on Pnma SrIn₂O₄(100)", "family": "metals on semiconductors and insulators", "design": {"substrate": "SrIn2O4", "film": "Zr", "fit": 1}, "method": "One abrupt interface between two stoichiometric slabs in vacuum, at 0 K, with the film strained to the substrate. Indices are on the axes of each space group's standard setting. Each crystal was relaxed beforehand in r²SCAN+rVV10 in VASP. The learned potential PET-MAD ranked its faces and endings, and with D3 chose the arrangement, and but for magnetic metals and some other magnets set the film's thinning and inner displacements and each slab's far face, which DFT holds as they are. r²SCAN+rVV10 in our DFT code (PAW, 480 eV, dipole correction) relaxed up to 6 Å on each side of the interface, and the same atoms of each slab alone, for up to three pairs of endings. The values are those of the pair with the highest work of separation less the cost of its two cuts, which is the potential's less what the bare slabs gain in DFT. Band edges are those of the unstrained bulk crystals in HSE06, plus any spin–orbit shift from r²SCAN in VASP, lined up by the atoms' potentials in each slab's middle, and followed to the interface along any field there.", "check_against_measurements": {"summary": "The barriers were compared with published measurements on 249 pairs, whatever face was measured and with a pair's two barriers related by its measured gap, and were 0.45 eV off for electrons and 0.53 for holes (root mean square), with the largest misses on wide gaps. Their differences between two substrates under one metal beat predicting none, though for electrons only narrowly without the gaps of over 5 eV, but those between two metals on one substrate didn't: they were 0.44 eV off against 0.38, though 70% of those measured at 0.2 eV or more had the right sign. The works were compared with those of 62 pairs, mostly from liquid drops on ceramics or glass and then raised by 28% (the median by which the solid metals' calculated surface energies exceed their liquids' measured surface tensions), and were 0.76 J/m² too high on average, most of all on nitrides, SiC and diamond, and their differences were worse than predicting none (1.04 against 0.54 J/m²). The dipole is unchecked. Where two metals' barriers were calculated to differ by 0.65 eV or more, the measured difference was typically a third of that, so a ranking of metals is the calculation's, and may not hold in real contacts. The 25 electron barriers that were calculated at 0.6 eV or less, with 1.5 eV or more for holes, were 0.5 eV too low on average. About a fifth of the library was added after this comparison: most of its magnets, ordered alloys and semimetals, every crystal of over 24 atoms, and those with Pr, Nd or a noble gas. Eleven electron barriers with those metals, seven of them Cr's, were then 0.77 eV off, or 0.43 without Cr on BN, which was 2.2 eV too low. Three more were stopped unfinished.", "properties": {"electron barrier": {"bar": "missed, with an error in a change of substrate of 0.63 eV, against a bar of 0.40 and 1.31 for predicting no change", "least_change_taken_as_resolved": "0.65 eV"}, "hole barrier": {"bar": "missed, with an error in a change of substrate of 0.80 eV, against a bar of 0.40 and 1.71 for predicting no change", "least_change_taken_as_resolved": "0.8 eV"}}, "failed": {"a barrier's change between two metals on one substrate": "an error of 0.44 eV, against a bar of 0.40 and 0.38 for predicting no change", "work of separation": "an error in a change of 1.04 J/m², against a bar of 0.45 and 0.54 for predicting no change"}}, "known_limit": "Against measurements of liquid metals on crystals with a gap, this method's works of separation did worse than predicting no change. They are those of ideal, clean faces, and can be many times the measured ones, above all on diamond, SiC and nitrides.", "warnings": ["Only those faces of SrIn₂O₄ that have small cells were tried, so it may have one of lower energy.", "Nothing tests how far the two crystals would react in time, or whether this interface could be grown. Other faces, endings or oxygen contents can give very different values."], "caution": "Some of these results are doubtful; see the notes after them.", "substrate": {"formula": "SrIn2O4", "space_group": "Pnma", "lattice_lengths_A": [9.829, 3.275, 11.516], "face": "(100)", "cells_in_the_ending": 1, "outer_planes_before_relaxing": "O, In₂O at 0.4 Å, O at 1.0 Å, O at 1.4 Å", "on_the_relaxed_bare_face": "each element's outermost atom lies at a depth of 0.0 Å for O, 0.4 Å for In and 3.5 Å for Sr", "hse06_gap_eV": 3.49, "r2scan_rvv10_gap_without_spin_orbit_coupling_eV": 2.58, "spin_orbit_coupling_included": true, "bare_ionisation_energy_eV": 7.34, "bare_electron_affinity_eV": 3.85}, "film": {"formula": "Zr", "space_group": "P6_3/mmc", "lattice_lengths_A": [3.236, 3.236, 5.14], "face": "(10-11)", "cells_in_the_ending": 1, "outer_planes_before_relaxing": "Zr, Zr at 0.4 Å, Zr at 2.5 Å, Zr at 2.9 Å", "note": "The lattice lengths are the unstrained crystal's, and the bare levels the strained film's.", "bare_work_function_eV": 3.84}, "fit": "2 cells of Zr(10-11) on 1 of SrIn₂O₄(100), with [1-210] along [010], in 37.7 Å² and 76 atoms; the film is strained by +1.2% and −1.7% in the plane and +0.3% along its normal", "values": {"electron_barrier_eV": -0.35, "hole_barrier_eV": 3.84, "work_of_separation_J_per_m2": 4.56, "shortest_distance_across_A": 2.04, "interface_dipole_eV": 0.33}, "standard_errors": {"electron_barrier_eV": 0.35, "hole_barrier_eV": 0.35, "interface_dipole_eV": 0.35}, "definitions": {"electron_barrier_eV": "The substrate's conduction edge less the Fermi level.", "hole_barrier_eV": "The Fermi level less the substrate's valence edge.", "work_of_separation_J_per_m2": "The energy to part the interface into two relaxed slabs, with the film still strained.", "shortest_distance_across_A": "The shortest distance between an atom of the substrate and one of the film.", "interface_dipole_eV": "How far joining raises the film's levels against the substrate's, from where a common vacuum level puts them.", "standard_errors": "Rough allowances for tied endings, a field in a slab, charge in r²SCAN's bands or a semimetal's gap on the k-mesh. They aren't statistical, and leave out the method's own error."}, "search": ["the learned potential PET-MAD, with D3's dispersion, relaxed 48 placings of 3 pairs of endings, and has a work of separation of 4.65 J/m² for this one", "SrIn₂O₄ ends, before relaxing and in one cell of its face, in O, In₂O at 0.4 Å, O at 1.0 Å, O at 1.4 Å", "Zr ends, before relaxing and in one cell of its face, in Zr, Zr at 0.4 Å, Zr at 2.5 Å, Zr at 2.9 Å"], "other_endings": ["in the same DFT with SrIn₂O₄ ending in Sr, O at 0.4 Å, O at 1.2 Å, In₂O at 1.6 Å (the cut goes through a plane of Sr₂, and leaves it partly filled, with Sr), which ranks 1.18 J/m² behind: electron barrier −0.19 eV, hole barrier 3.68 eV, dipole +2.05 eV and work of separation 3.24 J/m², with a bare ionisation energy of 5.46 eV for SrIn₂O₄ and Zr–O nearest across (its joined cell's furthest atom, of O, moved 1.88 Å; less sure, for charge in r²SCAN's own bands, a negative barrier, a rearranged joined cell and the start of a reaction or of mixing)"], "bonding": "shortest distance across 2.04 Å (Zr–O, the film's atom first); contacts within 1.17 times their covalent radii and 0.7 Å of both atoms' shortest: Zr–O 21.2 per nm² at 2.04–2.67 Å, Zr–In 5.3 per nm² at 2.99 Å", "structure": {"cell_A": [[3.275, 0.0, 0.0], [0.0, 11.516, 0.0], [0.0, 0.0, 44.8]], "symbols": "O Sr Sr O O In O In O O In O In O O Sr Sr O O In O In O O In O In O O Sr Sr O O In O In O O In O In O O Sr Sr O O In O In O O In O In O Zr Zr Zr Zr Zr Zr Zr Zr Zr Zr Zr Zr Zr Zr Zr Zr Zr Zr Zr Zr", "substrate_atoms": 56, "positions_from_the_learned_potential_A": [[2.46, 7.84, 7.23], [0.82, 9.39, 7.44], [2.46, 3.89, 7.73], [0.82, 2.05, 7.96], [0.82, 5.4, 8.69], [2.45, 6.97, 9.09], [2.46, 10.64, 9.02], [2.46, 1.25, 9.21], [0.82, 8.21, 9.82], [2.46, 3.24, 10.19], [0.82, 10.22, 10.58], [0.82, 0.82, 10.7], [0.82, 4.53, 10.73], [2.46, 5.98, 11.08], [2.46, 9.62, 11.95], [0.82, 7.52, 12.31], [2.46, 1.76, 12.42], [0.82, 3.83, 12.79], [0.82, 0.24, 13.63], [2.46, 10.29, 14.02], [2.46, 6.62, 14.03], [2.46, 4.48, 14.13], [0.82, 9.01, 14.6], [2.46, 2.5, 15.04], [0.82, 7.04, 15.51], [0.82, 4.9, 15.62], [0.82, 1.22, 15.62], [2.46, 11.28, 16.02], [2.46, 7.68, 16.85], [0.82, 9.76, 17.22], [2.46, 4.0, 17.34], [0.82, 1.93, 17.7], [0.82, 5.52, 18.54], [2.46, 6.98, 18.94], [2.46, 10.66, 18.94], [2.46, 1.28, 19.05], [0.82, 8.26, 19.52], [2.46, 3.25, 19.96], [0.82, 10.24, 20.42], [0.82, 0.86, 20.53], [0.82, 4.53, 20.53], [2.46, 5.98, 20.98], [2.46, 9.68, 21.85], [0.82, 7.53, 22.21], [2.46, 1.72, 22.2], [0.82, 3.75, 22.57], [0.82, 0.35, 23.67], [2.45, 10.34, 23.92], [2.45, 6.56, 23.73], [2.45, 4.54, 23.74], [0.82, 9.16, 24.6], [2.45, 2.84, 24.93], [2.45, 7.16, 25.74], [0.82, 4.54, 26.55], [0.82, 1.45, 25.55], [2.45, 10.48, 26.43], [2.46, 7.04, 37.57], [2.45, 10.23, 37.14], [0.83, 8.22, 35.29], [0.81, 11.35, 34.77], [2.45, 9.5, 32.76], [0.81, 6.86, 32.33], [0.81, 10.77, 30.29], [2.45, 8.19, 29.83], [0.81, 6.21, 28.01], [0.81, 9.38, 26.96], [0.82, 1.28, 37.57], [0.81, 4.47, 37.14], [2.46, 2.46, 35.29], [2.45, 5.59, 34.77], [0.81, 3.74, 32.76], [2.45, 1.1, 32.33], [2.44, 5.02, 30.32], [0.81, 2.4, 29.92], [2.45, 0.46, 28.01], [2.45, 3.59, 27.24]], "relaxed_positions_A": [[2.46, 7.84, 7.23], [0.82, 9.39, 7.44], [2.46, 3.89, 7.73], [0.82, 2.05, 7.96], [0.82, 5.4, 8.69], [2.45, 6.97, 9.09], [2.46, 10.64, 9.02], [2.46, 1.25, 9.21], [0.82, 8.21, 9.82], [2.46, 3.24, 10.19], [0.82, 10.22, 10.58], [0.82, 0.82, 10.7], [0.82, 4.53, 10.73], [2.46, 5.98, 11.08], [2.46, 9.62, 11.95], [0.82, 7.52, 12.31], [2.46, 1.76, 12.42], [0.82, 3.83, 12.79], [0.82, 0.24, 13.63], [2.46, 10.29, 14.02], [2.46, 6.62, 14.03], [2.46, 4.48, 14.13], [0.82, 9.01, 14.6], [2.46, 2.5, 15.04], [0.82, 7.04, 15.51], [0.82, 4.9, 15.62], [0.82, 1.22, 15.62], [2.46, 11.28, 16.02], [2.46, 7.68, 16.85], [0.82, 9.76, 17.22], [2.46, 4.0, 17.34], [0.82, 1.93, 17.7], [0.82, 5.52, 18.54], [2.46, 6.98, 18.94], [2.46, 10.66, 18.94], [2.46, 1.28, 19.05], [0.82, 8.26, 19.52], [2.46, 3.25, 19.96], [0.82, 10.24, 20.42], [0.82, 0.86, 20.53], [0.82, 4.53, 20.53], [2.46, 5.99, 20.95], [2.46, 9.69, 21.83], [0.82, 7.55, 22.2], [2.46, 1.69, 22.24], [0.82, 3.74, 22.57], [0.82, 0.32, 23.7], [2.46, 10.31, 23.95], [2.45, 6.53, 23.72], [2.46, 4.52, 23.74], [0.82, 9.02, 24.51], [2.45, 2.83, 24.91], [2.45, 7.34, 25.63], [0.81, 4.66, 26.4], [0.82, 1.5, 25.58], [2.45, 10.46, 26.3], [2.46, 7.16, 37.54], [2.45, 10.36, 37.11], [0.83, 8.35, 35.26], [0.81, 11.48, 34.73], [2.45, 9.63, 32.73], [0.81, 6.98, 32.3], [0.82, 10.89, 30.27], [2.45, 8.31, 29.84], [0.81, 6.38, 27.94], [0.82, 9.51, 27.13], [0.83, 1.41, 37.54], [0.81, 4.6, 37.11], [2.47, 2.59, 35.26], [2.45, 5.72, 34.73], [0.82, 3.87, 32.73], [2.45, 1.23, 32.3], [2.45, 5.13, 30.28], [0.81, 2.52, 29.85], [2.45, 0.57, 27.94], [2.45, 3.78, 27.24]], "largest_force_eV_per_A": 0.074}, "notes_on_the_results": {"warnings": ["The Fermi level has reached r²SCAN's own conduction band, whose carriers hold it back, so the barriers are less sure. The edges are read just behind the relaxed atoms.", "A negative barrier's size isn't reliable, since the edges were corrected after the charge had settled, and the k-mesh misses the band's extremum. It means that there is little or no barrier, and that the other is about the gap.", "The joined cell has rearranged, moving an atom of In in SrIn₂O₄ by 1.7 Å, and another search could end elsewhere.", "The crystals have begun to react or mix, and the values include that. These atoms have lost at least half of their shortest bonds to their own crystal, and are bonded to the other: 2 O of SrIn₂O₄ (from In to Zr)."]}, "run_times": ["structure search with the learned potential PET-MAD and D3 (76 atoms): 311 s on 16 vCPUs (AMD EPYC).", "r²SCAN+rVV10 potentials and edges of a bulk crystal in our DFT code (28 atoms): 10 s on 16 vCPUs (AMD EPYC).", "HSE06 band edges of a bulk crystal in our DFT code (28 atoms): 8 s on 60 vCPUs (AMD EPYC).", "r²SCAN+rVV10 relaxation of a slab in our DFT code, 5 runs (20 to 76 atoms): 49 to 477 s each on 16 vCPUs (AMD EPYC, Intel Xeon).", "r²SCAN+rVV10 single point of a slab in our DFT code, 5 runs (20 to 76 atoms): 33 to 174 s each on 16 vCPUs (AMD EPYC)."]}